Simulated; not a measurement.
{"material": "I-4 ZnAl₂Te₄(100) on F-43m ZnSe(110)", "family": "junctions of semiconductors and insulators", "design": {"substrate": "ZnSe", "film": "ZnAl2Te4", "fit": 1}, "method": "One abrupt interface between two stoichiometric slabs in vacuum, at 0 K, with the film strained to the substrate. Indices are on the axes of each space group's standard setting. Each crystal was relaxed beforehand in r²SCAN+rVV10 in VASP. The learned potential PET-MAD ranked its faces and endings, and with D3 chose the arrangement, and but for magnetic metals and some other magnets set the film's thinning and inner displacements and each slab's far face, which DFT holds as they are. r²SCAN+rVV10 in our DFT code (PAW, 480 eV, dipole correction) relaxed up to 6 Å on each side of the interface, and the same atoms of each slab alone, for up to three pairs of endings. The values are those of the pair with the highest work of separation less the cost of its two cuts, which is the potential's less what the bare slabs gain in DFT. Band edges are those of the unstrained bulk crystals in HSE06, plus any spin–orbit shift from r²SCAN in VASP, lined up by the atoms' potentials in each slab's middle, and followed to the interface along any field there.", "check_against_measurements": {"summary": "The valence offsets were compared with published measurements on 103 pairs, whatever face was measured, and the conduction offsets on 40, many of them derived from measured gaps. They were 0.91 and 0.93 eV off (root mean square). Half of the valence offsets were within 0.38 eV, but 19 missed by over 1 eV, and the worst by 3.9 eV. Sorted afterwards, those with a face that is said to be made neutral by a partly filled plane, or with a warning of a field, did no better than predicting no change, and those with a gap of over 6 eV were about 1.2 eV off. The work and the dipole are unchecked. About a fifth of the library was added after this comparison: most of its magnets, ordered alloys and semimetals, every crystal of over 24 atoms, and those with Pr, Nd or a noble gas.", "properties": {"valence offset": {"bar": "missed, with a mean error in a change of 0.92 eV, against a bar of 0.35 and 1.76 for predicting no change", "least_change_taken_as_resolved": "0.95 eV"}, "conduction offset": {"bar": "missed, with a mean error in a change of 0.70 eV, against a bar of 0.35 and 1.42 for predicting no change", "least_change_taken_as_resolved": "0.95 eV"}}}, "known_limit": "Our DFT code often warns that a k-mesh, which is shifted off Γ, lacks the crystal's symmetry. For 107 bulk crystals with that warning, the HSE06 gaps were within 0.1 eV of VASP's. Its effect on the slabs is untested.", "warnings": ["Nothing tests how far the two crystals would react in time, or whether this interface could be grown. Other faces, endings or oxygen contents can give very different values."], "caution": "Some of these results are doubtful; see the notes after them.", "substrate": {"formula": "ZnSe", "space_group": "F-43m", "lattice_lengths_A": [5.645, 5.645, 5.645], "face": "(110)", "cells_in_the_ending": 1, "outer_planes_before_relaxing": "ZnSe, ZnSe at 2.0 Å", "on_the_relaxed_bare_face": "each element's outermost atom lies at a depth of 0.0 Å for Se and 0.6 Å for Zn", "hse06_gap_eV": 2.34, "r2scan_rvv10_gap_without_spin_orbit_coupling_eV": 1.87, "spin_orbit_coupling_included": true, "bare_ionisation_energy_eV": 6.18, "bare_electron_affinity_eV": 3.84}, "film": {"formula": "ZnAl2Te4", "space_group": "I-4", "lattice_lengths_A": [6.006, 6.006, 11.836], "face": "(100)", "cells_in_the_ending": 1, "outer_planes_before_relaxing": "Te₂, ZnAl₂ at 1.6 Å (the cut goes through a plane of Te₄, and leaves it partly filled, with Te₂)", "on_the_relaxed_bare_face": "each element's outermost atom lies at a depth of 0.0 Å for Te, 1.5 Å for Al and 2.1 Å for Zn", "note": "The lattice lengths are the unstrained crystal's, and the bare levels the strained film's.", "hse06_gap_eV": 2.2, "r2scan_rvv10_gap_without_spin_orbit_coupling_eV": 2.06, "spin_orbit_coupling_included": true, "bare_ionisation_energy_eV": 6.08, "bare_electron_affinity_eV": 3.89}, "fit": "2 cells of ZnAl₂Te₄(100) on 6 of ZnSe(110), with [001] along [001], in 135.2 Å² and 204 atoms; the film is strained by −0.3% and −4.6% in the plane and +2.6% along its normal", "values": {"valence_offset_eV": -0.04, "conduction_offset_eV": -0.19, "work_of_separation_J_per_m2": 0.12, "shortest_distance_across_A": 3.59, "interface_dipole_eV": -0.14, "alignment": "between types I and II, as the two valence edges are nearly level"}, "standard_errors": {}, "definitions": {"valence_offset_eV": "The film's valence edge less the substrate's.", "conduction_offset_eV": "The film's conduction edge less the substrate's.", "work_of_separation_J_per_m2": "The energy to part the interface into two relaxed slabs, with the film still strained.", "shortest_distance_across_A": "The shortest distance between an atom of the substrate and one of the film.", "interface_dipole_eV": "How far joining raises the film's levels against the substrate's, from where a common vacuum level puts them."}, "search": ["the learned potential PET-MAD, with D3's dispersion, relaxed 32 placings, and has a work of separation of 0.12 J/m² for this one", "ZnSe ends, before relaxing and in one cell of its face, in ZnSe, ZnSe at 2.0 Å", "ZnAl₂Te₄ ends, before relaxing and in one cell of its face, in Te₂, ZnAl₂ at 1.6 Å (the cut goes through a plane of Te₄, and leaves it partly filled, with Te₂)"], "other_endings": [], "bonding": "shortest distance across 3.59 Å (Te–Se, the film's atom first); contacts within 1.17 times their covalent radii and 0.7 Å of both atoms' shortest: none", "structure": {"cell_A": [[0.0, 11.289, 0.0], [-11.974, 0.0, 0.0], [0.0, 0.0, 53.76]], "symbols": "Zn Se Zn Se Zn Se Zn Se Zn Se Zn Se Zn Se Zn Se Zn Se Zn Se Zn Se Zn Se Zn Se Zn Se Zn Se Zn Se Zn Se Zn Se Zn Se Zn Se Zn Se Zn Se Zn Se Zn Se Zn Se Zn Se Zn Se Zn Se Zn Se Zn Se Zn Se Zn Se Zn Se Zn Se Zn Se Zn Se Zn Se Zn Se Zn Se Zn Se Zn Se Zn Se Zn Se Zn Se Zn Se Zn Se Zn Se Zn Se Zn Se Zn Se Zn Se Zn Se Zn Se Zn Se Zn Se Zn Se Zn Se Zn Se Zn Se Zn Se Te Te Zn Al Al Te Te Te Te Zn Al Al Te Te Te Te Zn Al Al Te Te Te Te Zn Al Al Te Te Te Te Zn Al Al Te Te Te Te Zn Al Al Te Te Te Te Zn Al Al Te Te Te Te Zn Al Al Te Te Te Te Zn Al Al Te Te Te Te Zn Al Al Te Te Te Te Zn Al Al Te Te Te Te Zn Al Al Te Te", "substrate_atoms": 120, "positions_from_the_learned_potential_A": [[-5.99, 3.24, 7.38], [-3.99, 4.36, 6.75], [-7.98, 11.28, 8.82], [-5.99, 1.41, 8.92], [-5.99, 2.83, 10.92], [-7.98, 4.25, 10.87], [-7.98, 0.0, 12.89], [-5.99, 1.41, 12.89], [-5.99, 2.82, 14.88], [-7.98, 4.23, 14.88], [-7.98, 0.0, 16.88], [-5.99, 1.41, 16.88], [-5.99, 2.82, 18.87], [-7.98, 4.23, 18.87], [-7.98, 0.03, 20.84], [-5.99, 1.44, 20.89], [-5.99, 2.8, 22.96], [-7.98, 4.23, 22.86], [-7.98, 0.39, 24.4], [-5.99, 1.52, 25.04], [-5.99, 8.88, 7.38], [-3.99, 10.0, 6.75], [-7.98, 5.63, 8.82], [-5.99, 7.05, 8.92], [-5.99, 8.48, 10.92], [-7.98, 9.9, 10.87], [-7.98, 5.64, 12.89], [-5.99, 7.06, 12.89], [-5.99, 8.47, 14.88], [-7.98, 9.88, 14.88], [-7.98, 5.64, 16.88], [-5.99, 7.06, 16.88], [-5.99, 8.47, 18.87], [-7.98, 9.88, 18.87], [-7.98, 5.64, 20.85], [-5.99, 7.07, 20.87], [-5.99, 8.49, 22.9], [-7.99, 9.89, 22.82], [-7.97, 6.07, 24.39], [-5.99, 7.24, 24.96], [-2.0, 3.24, 7.38], [-0.0, 4.36, 6.75], [-3.99, 11.28, 8.82], [-2.0, 1.41, 8.92], [-1.99, 2.83, 10.92], [-3.99, 4.25, 10.87], [-3.99, 0.0, 12.89], [-2.0, 1.41, 12.89], [-2.0, 2.82, 14.88], [-3.99, 4.23, 14.88], [-3.99, 0.0, 16.88], [-2.0, 1.41, 16.88], [-2.0, 2.82, 18.87], [-3.99, 4.23, 18.87], [-3.99, 0.03, 20.84], [-1.99, 1.44, 20.9], [-2.0, 2.8, 22.97], [-4.0, 4.22, 22.86], [-3.99, 0.4, 24.41], [-1.99, 1.52, 25.05], [-2.0, 8.88, 7.38], [-0.0, 10.0, 6.75], [-3.99, 5.63, 8.82], [-2.0, 7.05, 8.92], [-1.99, 8.48, 10.92], [-3.99, 9.9, 10.87], [-3.99, 5.64, 12.89], [-2.0, 7.06, 12.89], [-2.0, 8.47, 14.88], [-3.99, 9.88, 14.88], [-3.99, 5.64, 16.88], [-2.0, 7.06, 16.88], [-2.0, 8.47, 18.87], [-3.99, 9.88, 18.87], [-3.99, 5.64, 20.85], [-2.0, 7.06, 20.86], [-2.0, 8.45, 22.89], [-3.98, 9.89, 22.83], [-4.02, 6.06, 24.38], [-2.0, 7.17, 24.94], [-9.98, 3.24, 7.38], [-7.99, 4.36, 6.75], [-11.97, 11.28, 8.82], [-9.98, 1.41, 8.92], [-9.98, 2.83, 10.92], [-11.97, 4.25, 10.87], [0.0, 0.0, 12.89], [-9.98, 1.41, 12.89], [-9.98, 2.82, 14.88], [0.0, 4.23, 14.88], [0.0, 0.0, 16.88], [-9.98, 1.41, 16.88], [-9.98, 2.82, 18.87], [0.0, 4.23, 18.87], [-11.97, 0.02, 20.84], [-9.98, 1.44, 20.89], [-9.97, 2.8, 22.97], [-11.97, 4.21, 22.86], [-11.97, 0.4, 24.39], [-9.98, 1.52, 25.04], [-9.98, 8.88, 7.38], [-7.99, 10.0, 6.75], [-11.97, 5.63, 8.82], [-9.98, 7.05, 8.92], [-9.98, 8.48, 10.92], [-11.97, 9.9, 10.87], [0.0, 5.64, 12.89], [-9.98, 7.06, 12.89], [-9.98, 8.47, 14.88], [0.0, 9.88, 14.88], [0.0, 5.64, 16.88], [-9.98, 7.06, 16.88], [-9.98, 8.47, 18.87], [0.0, 9.88, 18.87], [-11.97, 5.64, 20.86], [-9.98, 7.06, 20.88], [-9.98, 8.47, 22.9], [-0.01, 9.88, 22.83], [-0.01, 6.0, 24.45], [-9.99, 7.18, 24.96], [-5.8, 10.98, 47.01], [-2.72, 2.75, 46.94], [-4.64, 10.18, 44.95], [-3.83, 3.61, 44.87], [-1.22, 1.18, 45.52], [-2.65, 5.62, 43.79], [-5.84, 8.18, 43.76], [-5.76, 2.49, 43.66], [-2.73, 0.01, 43.63], [-1.24, 4.07, 42.14], [-1.26, 9.71, 42.15], [-4.25, 6.89, 42.13], [-5.66, 11.23, 40.69], [-2.85, 2.55, 40.67], [-2.65, 8.19, 40.55], [-5.82, 5.58, 40.52], [-4.24, 9.7, 39.07], [-4.24, 4.07, 39.07], [-1.25, 1.24, 39.07], [-2.66, 5.58, 37.61], [-5.84, 8.19, 37.59], [-5.64, 2.55, 37.46], [-2.82, 11.22, 37.44], [-1.25, 4.05, 35.99], [-1.25, 9.72, 35.98], [-4.24, 6.88, 35.98], [-5.66, 11.23, 34.53], [-2.85, 2.55, 34.51], [-2.65, 8.19, 34.38], [-5.82, 5.58, 34.36], [-4.25, 9.72, 32.92], [-4.23, 4.07, 32.9], [-1.23, 1.26, 32.92], [-2.75, 5.65, 31.42], [-5.73, 8.11, 31.46], [-5.64, 2.52, 31.3], [-2.84, 11.28, 31.28], [-0.87, 4.53, 30.06], [-1.68, 9.26, 30.22], [-4.3, 6.82, 29.57], [-2.87, 8.47, 28.17], [-5.63, 5.26, 28.07], [-11.79, 10.98, 47.01], [-8.71, 2.75, 46.94], [-10.63, 10.18, 44.95], [-9.82, 3.61, 44.87], [-7.21, 1.18, 45.52], [-8.64, 5.62, 43.79], [-11.83, 8.18, 43.76], [-11.75, 2.49, 43.66], [-8.71, 0.01, 43.63], [-7.23, 4.07, 42.14], [-7.25, 9.71, 42.15], [-10.24, 6.89, 42.13], [-11.64, 11.23, 40.69], [-8.83, 2.55, 40.67], [-8.63, 8.19, 40.55], [-11.81, 5.58, 40.52], [-10.23, 9.7, 39.07], [-10.23, 4.07, 39.07], [-7.24, 1.24, 39.07], [-8.65, 5.58, 37.61], [-11.83, 8.19, 37.59], [-11.63, 2.55, 37.46], [-8.81, 11.22, 37.44], [-7.24, 4.05, 35.99], [-7.24, 9.72, 35.98], [-10.23, 6.88, 35.98], [-11.64, 11.23, 34.53], [-8.83, 2.55, 34.51], [-8.63, 8.19, 34.38], [-11.81, 5.58, 34.36], [-10.24, 9.71, 32.91], [-10.22, 4.07, 32.89], [-7.23, 1.24, 32.93], [-8.78, 5.64, 31.37], [-11.69, 8.12, 31.36], [-11.63, 2.54, 31.28], [-8.83, 11.27, 31.26], [-6.85, 4.5, 30.12], [-7.63, 9.26, 30.22], [-10.25, 6.84, 29.46], [-8.7, 8.42, 28.11], [-11.66, 5.31, 27.99]], "relaxed_positions_A": [[-5.99, 3.24, 7.38], [-3.99, 4.36, 6.75], [-7.98, 11.28, 8.82], [-5.99, 1.41, 8.92], [-5.99, 2.83, 10.92], [-7.98, 4.25, 10.87], [-7.98, 0.0, 12.89], [-5.99, 1.41, 12.89], [-5.99, 2.82, 14.88], [-7.98, 4.23, 14.88], [-7.98, 0.0, 16.88], [-5.99, 1.41, 16.88], [-5.99, 2.82, 18.87], [-7.98, 4.23, 18.87], [-7.99, 0.03, 20.83], [-5.99, 1.44, 20.89], [-5.99, 2.79, 22.98], [-7.98, 4.23, 22.86], [-7.99, 0.4, 24.39], [-5.99, 1.51, 25.05], [-5.99, 8.88, 7.38], [-3.99, 10.0, 6.75], [-7.98, 5.63, 8.82], [-5.99, 7.05, 8.92], [-5.99, 8.48, 10.92], [-7.98, 9.9, 10.87], [-7.98, 5.64, 12.89], [-5.99, 7.06, 12.89], [-5.99, 8.47, 14.88], [-7.98, 9.88, 14.88], [-7.98, 5.64, 16.88], [-5.99, 7.06, 16.88], [-5.99, 8.47, 18.87], [-7.98, 9.88, 18.87], [-7.98, 5.65, 20.85], [-5.99, 7.07, 20.88], [-5.98, 8.48, 22.91], [-7.99, 9.89, 22.82], [-7.96, 6.07, 24.39], [-5.98, 7.25, 24.98], [-2.0, 3.24, 7.38], [-0.0, 4.36, 6.75], [-3.99, 11.28, 8.82], [-2.0, 1.41, 8.92], [-1.99, 2.83, 10.92], [-3.99, 4.25, 10.87], [-3.99, 0.0, 12.89], [-2.0, 1.41, 12.89], [-2.0, 2.82, 14.88], [-3.99, 4.23, 14.88], [-3.99, 0.0, 16.88], [-2.0, 1.41, 16.88], [-2.0, 2.82, 18.87], [-3.99, 4.23, 18.87], [-3.99, 0.03, 20.83], [-1.99, 1.44, 20.9], [-2.0, 2.79, 22.98], [-4.0, 4.21, 22.85], [-3.99, 0.4, 24.4], [-1.99, 1.52, 25.06], [-2.0, 8.88, 7.38], [-0.0, 10.0, 6.75], [-3.99, 5.63, 8.82], [-2.0, 7.05, 8.92], [-1.99, 8.48, 10.92], [-3.99, 9.9, 10.87], [-3.99, 5.64, 12.89], [-2.0, 7.06, 12.89], [-2.0, 8.47, 14.88], [-3.99, 9.88, 14.88], [-3.99, 5.64, 16.88], [-2.0, 7.06, 16.88], [-2.0, 8.47, 18.87], [-3.99, 9.88, 18.87], [-3.99, 5.64, 20.85], [-2.0, 7.06, 20.87], [-2.0, 8.45, 22.91], [-3.98, 9.89, 22.82], [-4.02, 6.05, 24.37], [-2.0, 7.16, 24.94], [-9.98, 3.24, 7.38], [-7.99, 4.36, 6.75], [-11.97, 11.28, 8.82], [-9.98, 1.41, 8.92], [-9.98, 2.83, 10.92], [-11.97, 4.25, 10.87], [0.0, 0.0, 12.89], [-9.98, 1.41, 12.89], [-9.98, 2.82, 14.88], [0.0, 4.23, 14.88], [0.0, 0.0, 16.88], [-9.98, 1.41, 16.88], [-9.98, 2.82, 18.87], [0.0, 4.23, 18.87], [-11.97, 0.02, 20.84], [-9.98, 1.44, 20.9], [-9.97, 2.8, 22.98], [-11.97, 4.21, 22.86], [-11.97, 0.4, 24.39], [-9.98, 1.52, 25.05], [-9.98, 8.88, 7.38], [-7.99, 10.0, 6.75], [-11.97, 5.63, 8.82], [-9.98, 7.05, 8.92], [-9.98, 8.48, 10.92], [-11.97, 9.9, 10.87], [0.0, 5.64, 12.89], [-9.98, 7.06, 12.89], [-9.98, 8.47, 14.88], [0.0, 9.88, 14.88], [0.0, 5.64, 16.88], [-9.98, 7.06, 16.88], [-9.98, 8.47, 18.87], [0.0, 9.88, 18.87], [-11.97, 5.64, 20.86], [-9.98, 7.07, 20.88], [-9.98, 8.46, 22.92], [-0.0, 9.88, 22.83], [-0.0, 6.0, 24.45], [-9.98, 7.17, 24.97], [-5.8, 10.99, 47.02], [-2.72, 2.76, 46.95], [-4.64, 10.18, 44.95], [-3.83, 3.62, 44.88], [-1.22, 1.18, 45.53], [-2.65, 5.63, 43.8], [-5.84, 8.19, 43.76], [-5.76, 2.49, 43.66], [-2.72, 0.01, 43.64], [-1.24, 4.07, 42.14], [-1.26, 9.72, 42.15], [-4.25, 6.9, 42.14], [-5.66, 11.23, 40.7], [-2.84, 2.55, 40.68], [-2.64, 8.19, 40.55], [-5.82, 5.58, 40.53], [-4.24, 9.7, 39.07], [-4.24, 4.08, 39.07], [-1.25, 1.24, 39.07], [-2.66, 5.59, 37.62], [-5.84, 8.2, 37.6], [-5.64, 2.55, 37.47], [-2.82, 11.23, 37.45], [-1.25, 4.06, 35.99], [-1.25, 9.72, 35.99], [-4.24, 6.89, 35.99], [-5.66, 11.23, 34.54], [-2.84, 2.55, 34.51], [-2.64, 8.19, 34.39], [-5.82, 5.58, 34.37], [-4.24, 9.73, 32.93], [-4.23, 4.07, 32.9], [-1.23, 1.26, 32.92], [-2.76, 5.65, 31.42], [-5.72, 8.12, 31.45], [-5.64, 2.52, 31.31], [-2.84, 11.29, 31.28], [-0.89, 4.53, 30.06], [-1.68, 9.25, 30.22], [-4.3, 6.81, 29.56], [-2.86, 8.47, 28.17], [-5.63, 5.23, 28.07], [-11.78, 10.99, 47.02], [-8.71, 2.76, 46.95], [-10.63, 10.18, 44.95], [-9.82, 3.62, 44.88], [-7.21, 1.18, 45.53], [-8.63, 5.63, 43.8], [-11.83, 8.19, 43.76], [-11.75, 2.49, 43.66], [-8.71, 0.01, 43.64], [-7.23, 4.07, 42.14], [-7.24, 9.72, 42.15], [-10.24, 6.9, 42.14], [-11.64, 11.23, 40.7], [-8.83, 2.55, 40.68], [-8.63, 8.19, 40.55], [-11.8, 5.58, 40.53], [-10.23, 9.7, 39.07], [-10.23, 4.08, 39.07], [-7.24, 1.24, 39.07], [-8.65, 5.59, 37.62], [-11.83, 8.2, 37.6], [-11.62, 2.55, 37.47], [-8.81, 11.23, 37.45], [-7.24, 4.06, 35.99], [-7.23, 9.72, 35.99], [-10.23, 6.89, 35.99], [-11.64, 11.23, 34.54], [-8.83, 2.55, 34.51], [-8.63, 8.19, 34.39], [-11.8, 5.58, 34.37], [-10.24, 9.72, 32.92], [-10.22, 4.07, 32.89], [-7.23, 1.24, 32.93], [-8.78, 5.66, 31.38], [-11.67, 8.13, 31.36], [-11.63, 2.55, 31.28], [-8.83, 11.27, 31.26], [-6.86, 4.5, 30.12], [-7.63, 9.24, 30.21], [-10.25, 6.83, 29.45], [-8.7, 8.42, 28.1], [-11.66, 5.3, 27.98]], "largest_force_eV_per_A": 0.013}, "notes_on_the_results": {"warnings": ["ZnAl₂Te₄'s bare levels, and so the dipole, are those of its partly filled plane, and may be far from a real surface's. So may the line-up, where the crystals hardly bond."]}, "run_times": ["structure search with the learned potential PET-MAD and D3 (204 atoms): 354 s on 16 vCPUs (Intel Xeon).", "r²SCAN+rVV10 potentials and edges of a bulk crystal in our DFT code, 2 runs (2 to 7 atoms): 5 to 11 s each on 16 vCPUs (Intel Xeon).", "HSE06 band edges of a bulk crystal in our DFT code, 2 runs (2 to 7 atoms): 6 to 9 s each on 16 vCPUs (AMD EPYC).", "r²SCAN+rVV10 relaxation of a slab in our DFT code, 3 runs (84 to 204 atoms): 143 to 1,063 s each on 16 vCPUs (Intel Xeon).", "r²SCAN+rVV10 single point of a slab in our DFT code, 3 runs (84 to 204 atoms): 78 to 291 s each on 16 vCPUs (AMD EPYC, Intel Xeon)."]}